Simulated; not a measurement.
{"formula": "Ra2SrSc2O6", "space_group": "I4/mmm", "property": "orbital make-up of the electronic states", "method": {"name": "r²SCAN, with Löwdin's projections of the states", "program": "our DFT code", "known_error": "In our tests on 61 crystals, our DFT code and VASP agreed within 0.05 eV on a centre and 1 point on a share nine times in ten, but another choice of orbitals often changes a share by 10 to 60% of itself, and typically moves a centre by 0.1 eV, or by 0.3 for an early metal's d and 0.7 for a metal's p."}, "notes": ["Our DFT code projects the states on free atoms' orbitals, made orthogonal by Löwdin's method, and our own script averages over energy, so counts and shares are approximate.", "A shell's centre is the mean energy of the middle 80% of its filled states, over all its element's atoms, and its marks are the means around their 10% and 90% points. Its count includes its share of the bonds, so a formally empty shell has one too.", "What a shell has below the lowest energy that is counted, as in the 2s bands of N, O and F, is left out, so its count can be short.", "Energies are from the valence-band top, and states are counted down to −12 eV. A shell may have gaps between its marks, so its centre is a mean and needn't be a level. Weight in a distant band can pull a mark far out, and the centre too.", "The shares of the highest filled and the lowest empty state are means over any states that are degenerate with them. Those within 0.3 eV can differ, since a flatter band nearby can outweigh that state.", "The rest of the states lies in shells that aren't named, such as most elements' outer s, or in no orbital, as between the atoms. Most metals' empty p shells aren't projected on, so their neighbours' counts and shares take in part of that weight.", "The empty d shells of Ra and Sr are projected on for the shares, and not for the counts.", "The d shells of Ra, Sr and Sc are wide enough to take in part of the neighbours' states, so their weight in the filled states can be too high.", "The values leave out spin–orbit coupling.", "The remaining notes are on the crystal's structure and ground state.", "Nearly all the compounds of Ra from which the hull is built are copies of like elements' compounds, so a missing competing phase is likelier than usual.", "The gap in r²SCAN is typically 20 to 30% too narrow, by our tests."], "structure": {"cell": {"a": 4.144, "c": 21.255}, "sites": [["Ra", "4e", 0, 0, 0.1793], ["Sr", "2a", 0, 0, 0], ["Sc", "4e", 0, 0, 0.4057], ["O", "4e", 0, 0, 0.3125], ["O", "8g", 0, 0.5, 0.0771]], "relaxed_in": "r²SCAN", "starting_structure": "a guess, made by putting other elements into another crystal's structure, with its cell estimated from like compounds, by learned potentials and a fit to DFT's volumes"}, "values": {"filled_shells": {"Sc 3d": {"electrons_per_atom": 1.3, "centre_eV": -2.18, "lower_mark_eV": -3.6, "upper_mark_eV": -1.3}, "O 2p": {"electrons_per_atom": 5.2, "centre_eV": -1.71, "lower_mark_eV": -2.8, "upper_mark_eV": -0.7}}, "shares_within_0.3_eV_of_the_valence_band_top_percent": {"O 2p": 96, "Sr 4d": 2, "Ra 6d": 1, "the rest": 1}, "shares_within_0.3_eV_of_the_conduction_band_bottom_percent": {"Sr 4d": 44, "Sc 3d": 37, "O 2p": 9, "Ra 6d": 3, "the rest": 7}, "shares_of_the_highest_filled_state_percent": {"O 2p": 98, "Ra 6d": 1, "the rest": 1}, "shares_of_the_lowest_empty_state_percent": {"Sr 4d": 48, "Sc 3d": 36, "O 2p": 8, "Ra 6d": 3, "the rest": 5}}, "ground_state": {"method": "r²SCAN", "program": "our DFT code", "energy_above_hull_meV_per_atom": 0, "magnetic_order": "none"}, "run_times": {"this_property": ["Our DFT code, r²SCAN single point with density of states, 2 runs (11 atoms, 6×6×6 k-mesh, 14×14×14 k-mesh for the density of states): 14 to 24 s each on 16 vCPUs.", "Of these, the runs added for the analysis of the shells (methods run: r²SCAN) used 3.7 vCPU-minutes.", "Of these, the runs added for the analysis of the band edges (methods run: r²SCAN) used 6.4 vCPU-minutes.", "A calculation may also rest on runs that weren't added for it."]}}